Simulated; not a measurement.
{"formula": "Zr2MnSi2", "space_group": "C2/m", "property": "altermagnetism and spin splitting", "method": {"name": "r²SCAN", "program": "dft", "known_error": "Its classing of a given order agreed with a second analysis for all 137 antiferromagnets in our tests, so it is as sure as the calculated order and structure."}, "notes": ["These values belong to the calculated collinear order, which may well not be the real one, and another order would have others.", "The remaining notes are on the crystal's structure and ground state.", "r²SCAN can give a metal moments that are too large, or that the real one lacks, and can choose the wrong order."], "values": {"is_altermagnet": false, "largest_spin_moment_within_a_sphere_μB": 2.89}, "structure": {"cell": {"a": 10.364, "b": 3.857, "c": 9.598, "beta": 118.75}, "sites": [["Zr", "4i", 0.0073, 0, 0.177], ["Zr", "4i", 0.1925, 0, 0.6063], ["Mn", "4i", 0.2791, 0, 0.1278], ["Si", "4i", 0.3683, 0, 0.9331], ["Si", "4i", 0.4827, 0, 0.6158]], "relaxed_in": "r²SCAN", "starting_structure": "a guess, made by putting other elements into another crystal's structure, and relaxing or resizing it with learned potentials"}, "ground_state": {"method": "r²SCAN", "program": "dft", "energy_above_hull_meV_per_atom": 45, "magnetic_order": "antiferromagnetic"}, "notes_on_the_results": {"notes": ["In the calculated order, spins are parallel out to 3.86 Å, and opposed in all of the Mn–Mn pairs at 5.08 Å and in all at 5.53 Å. The real crystal's pattern can be another.", "It isn't an altermagnet, since a translation takes one spin's atoms to the other's, which makes the two spins' bands the same at every k-point. None of the orders that were searched is one."]}}